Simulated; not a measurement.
{"formula": "CePa9O20", "space_group": "P-1", "property": "Bader charges", "method": {"name": "r²SCAN, with Bader's analysis of the density", "program": "our DFT code", "known_error": "In our tests on over 100 crystals, our DFT code's and VASP's mean charges of an element differed by 0.01 e in the median, and by about 0.3 e at most, in perchlorates, where our DFT code's match a calculation with all the electrons."}, "notes": ["Sites are numbered by element in the order of the structure's list, and are given only where an element's atoms differ by 0.05 e or more.", "A range is over the atoms of one site, which the magnetic order or its distortion makes unlike.", "A Bader charge is not an oxidation state: in a salt it's usually smaller, and in an alloy it also counts how the atoms share the space.", "Our own script averages the atoms' charges, and gives any maximum of the density on a bond between two like atoms of a non-metal or metalloid to those atoms.", "Electrons between the atoms, as in an electride, count as an atom's unless the density has a maximum there.", "The values leave out spin–orbit coupling.", "The remaining notes are on the crystal's structure and ground state.", "Few compounds of Pa have been made, so a missing competing phase is likelier than usual.", "r²SCAN leaves the 4f electron of trivalent Ce at the Fermi level, which can make an insulator a metal. A partly filled 4f shell has several states in r²SCAN, and a calculation can end in one that is up to 0.1 eV per atom above the lowest.", "A partly filled 5f shell has several states in r²SCAN, and a calculation can end in one that is up to 0.1 eV per atom above the lowest, with another gap and another ranking of the magnetic orders.", "r²SCAN can give a metal moments that are too large, or that the real one lacks, and can choose the wrong order."], "caution": "The crystal's structure or ground state is in some doubt; see the notes after the results.", "structure": {"cell": {"a": 6.713, "b": 7.762, "c": 8.675, "alpha": 103.13, "beta": 97.47, "gamma": 106.71}, "sites": [["Ce", "1a", 0, 0, 0], ["Pa", "1c", 0, 0.5, 0], ["Pa", "2i", 0.2004, 0.3996, 0.3995], ["Pa", "2i", 0.2004, 0.9006, 0.4004], ["Pa", "2i", 0.3994, 0.3, 0.801], ["Pa", "2i", 0.4, 0.8003, 0.8003], ["O", "2i", 0.051, 0.2349, 0.8456], ["O", "2i", 0.0528, 0.7124, 0.8428], ["O", "2i", 0.1472, 0.1739, 0.5501], ["O", "2i", 0.1512, 0.6749, 0.5438], ["O", "2i", 0.2578, 0.6265, 0.2487], ["O", "2i", 0.2598, 0.1294, 0.2593], ["O", "2i", 0.3531, 0.5745, 0.9504], ["O", "2i", 0.36, 0.0791, 0.9457], ["O", "2i", 0.4476, 0.0266, 0.6476], ["O", "2i", 0.4445, 0.5202, 0.6494]], "relaxed_in": "r²SCAN", "starting_structure": "a guess, made by putting other elements into another crystal's structure, and relaxing or resizing it with learned potentials"}, "values": {"mean_charges_e": {"Ce": 2.13, "Pa": 2.73, "O": -1.33}, "charges_of_unlike_sites_e": {"Pa1": 2.73, "Pa2": 2.72, "Pa3": 2.73, "Pa4": {"from": 2.73, "to": 2.78}, "Pa5": 2.72}, "mean_basin_volumes_Å3": {"Ce": 16.8, "Pa": 16.3, "O": 12.4}}, "ground_state": {"method": "r²SCAN", "program": "our DFT code", "energy_above_hull_meV_per_atom": 0, "magnetic_order": "ferrimagnetic", "kind_of_order_is_decided_in_this_method": false}, "notes_on_the_results": {"notes": ["The remaining notes are on the crystal's structure and ground state.", "The ground state's moments on protactinium are the spins alone, without the orbital moments that spin–orbit coupling brings. The real moments on protactinium, and their order, may be quite different, or they may vanish.", "The magnetic order is undecided, since the lowest states are too close to rank with confidence.", "In its magnetic order, a distortion shifts atoms by up to 0.02 Å, which is averaged out in the structure that is given.", "r²SCAN puts the filled 5f levels of protactinium too high and the empty ones too low, which can close a gap, and then makes its magnetic order unreliable. Such salts are usually insulators, so the real crystal may well have a gap.", "Spin–orbit coupling takes the ground state's density of states at the Fermi level from 0.16 to 0.93 per eV per atom. So large a change may come from a sharp peak, and is then unreliable."]}, "run_times": {"this_property": ["Our DFT code, r²SCAN single point with Bader charges, with its SCF unconverged (30 atoms, 480 k-points, spin-polarised): 98 min on 16 vCPUs (Intel Xeon).", "Our DFT code, r²SCAN single point with Bader charges, out of memory (30 atoms, 480 k-points, spin-polarised): 3 s on 32 vCPUs (Intel Xeon).", "Our DFT code, r²SCAN single point with Bader charges (30 atoms, 480 k-points, spin-polarised): 3.2 h on 16 vCPUs (Intel Xeon).", "Together these used 77 vCPU-hours."]}}